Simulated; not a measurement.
{"material": "Fm-3m Co(111) on I-42d CuBS₂(103)", "family": "metals on semiconductors and insulators", "design": {"substrate": "CuBS2", "film": "Co Fm-3m", "fit": 1}, "method": "One abrupt interface between two stoichiometric slabs in vacuum, at 0 K, with the film strained to the substrate. Indices are on the axes of each space group's standard setting. Each crystal was relaxed beforehand in r²SCAN+rVV10 in VASP. The learned potential PET-MAD ranked its faces and endings, and with D3 chose the arrangement, and but for magnetic metals and some other magnets set the film's thinning and inner displacements and each slab's far face, which DFT holds as they are. r²SCAN+rVV10 in our DFT code (PAW, 480 eV, dipole correction) relaxed up to 6 Å on each side of the interface, and the same atoms of each slab alone, for up to three pairs of endings. The values are those of the pair with the highest work of separation less the cost of its two cuts, which is the potential's less what the bare slabs gain in DFT. Band edges are those of the unstrained bulk crystals in HSE06, plus any spin–orbit shift from r²SCAN in VASP, lined up by the atoms' potentials in each slab's middle, and followed to the interface along any field there.", "check_against_measurements": {"summary": "The barriers were compared with published measurements on 249 pairs, whatever face was measured and with a pair's two barriers related by its measured gap, and were 0.45 eV off for electrons and 0.53 for holes (root mean square), with the largest misses on wide gaps. Their differences between two substrates under one metal beat predicting none, though for electrons only narrowly without the gaps of over 5 eV, but those between two metals on one substrate didn't: they were 0.44 eV off against 0.38, though 70% of those measured at 0.2 eV or more had the right sign. The works were compared with those of 62 pairs, mostly from liquid drops on ceramics or glass and then raised by 28% (the median by which the solid metals' calculated surface energies exceed their liquids' measured surface tensions), and were 0.76 J/m² too high on average, most of all on nitrides, SiC and diamond, and their differences were worse than predicting none (1.04 against 0.54 J/m²). The dipole is unchecked. Where two metals' barriers were calculated to differ by 0.65 eV or more, the measured difference was typically a third of that, so a ranking of metals is the calculation's, and may not hold in real contacts. The 25 electron barriers that were calculated at 0.6 eV or less, with 1.5 eV or more for holes, were 0.5 eV too low on average. About a fifth of the library was added after this comparison: most of its magnets, ordered alloys and semimetals, every crystal of over 24 atoms, and those with Pr, Nd or a noble gas. Eleven electron barriers with those metals, seven of them Cr's, were then 0.77 eV off, or 0.43 without Cr on BN, which was 2.2 eV too low. Three more were stopped unfinished.", "properties": {"electron barrier": {"bar": "missed, with an error in a change of substrate of 0.63 eV, against a bar of 0.40 and 1.31 for predicting no change", "least_change_taken_as_resolved": "0.65 eV"}, "hole barrier": {"bar": "missed, with an error in a change of substrate of 0.80 eV, against a bar of 0.40 and 1.71 for predicting no change", "least_change_taken_as_resolved": "0.8 eV"}}, "failed": {"a barrier's change between two metals on one substrate": "an error of 0.44 eV, against a bar of 0.40 and 0.38 for predicting no change", "work of separation": "an error in a change of 1.04 J/m², against a bar of 0.45 and 0.54 for predicting no change"}}, "known_limit": "Against measurements of liquid metals on crystals with a gap, this method's works of separation did worse than predicting no change. They are those of ideal, clean faces, and can be many times the measured ones, above all on diamond, SiC and nitrides. Our DFT code often warns that a k-mesh, which is shifted off Γ, lacks the crystal's symmetry. For 107 bulk crystals with that warning, the HSE06 gaps were within 0.1 eV of VASP's. Its effect on the slabs is untested.", "warnings": ["Nothing tests how far the two crystals would react in time, or whether this interface could be grown. Other faces, endings or oxygen contents can give very different values."], "caution": "Some of these results are doubtful; see the notes after them.", "substrate": {"formula": "CuBS2", "space_group": "I-42d", "lattice_lengths_A": [4.974, 4.974, 9.012], "face": "(103)", "cells_in_the_ending": 1, "outer_planes_before_relaxing": "Cu, S at 0.3 Å, CuS at 0.7 Å, B at 1.3 Å", "on_the_relaxed_bare_face": "each element's outermost atom lies at a depth of 0.0 Å for S, 0.3 Å for Cu and 1.5 Å for B", "hse06_gap_eV": 2.74, "r2scan_rvv10_gap_without_spin_orbit_coupling_eV": 1.91, "spin_orbit_coupling_included": true, "bare_ionisation_energy_eV": 6.07, "bare_electron_affinity_eV": 3.34}, "film": {"formula": "Co", "space_group": "Fm-3m", "lattice_lengths_A": [3.502, 3.502, 3.502], "face": "(111)", "cells_in_the_ending": 1, "outer_planes_before_relaxing": "Co, Co at 2.0 Å", "note": "The lattice lengths are the unstrained crystal's, and the bare levels the strained film's.", "bare_work_function_eV": 5.13}, "fit": "8 cells of Co(111) on 1 of CuBS₂(103), with [10-1] along [010], in 43.4 Å² and 104 atoms; the film is strained by +1.6% and +0.4% in the plane and −1.1% along its normal", "values": {"electron_barrier_eV": 1.23, "hole_barrier_eV": 1.5, "work_of_separation_J_per_m2": 1.83, "shortest_distance_across_A": 2.17, "interface_dipole_eV": 0.56}, "standard_errors": {}, "definitions": {"electron_barrier_eV": "The substrate's conduction edge less the Fermi level.", "hole_barrier_eV": "The Fermi level less the substrate's valence edge.", "work_of_separation_J_per_m2": "The energy to part the interface into two relaxed slabs, with the film still strained.", "shortest_distance_across_A": "The shortest distance between an atom of the substrate and one of the film.", "interface_dipole_eV": "How far joining raises the film's levels against the substrate's, from where a common vacuum level puts them."}, "search": ["the learned potential PET-MAD, with D3's dispersion, relaxed 32 placings of 2 pairs of endings, and has a work of separation of 2.19 J/m² for this one", "CuBS₂ ends, before relaxing and in one cell of its face, in Cu, S at 0.3 Å, CuS at 0.7 Å, B at 1.3 Å", "the potential has no spin, and was given Ni in place of Co", "in the search, ferromagnetic Co kept its bulk's structure throughout"], "other_endings": ["in the same DFT with CuBS₂ ending in S, B at 0.5 Å, S at 0.8 Å, B at 1.1 Å, which ranks 0.21 J/m² behind: electron barrier 1.43 eV, hole barrier 1.31 eV, dipole −0.44 eV and work of separation 1.61 J/m², with a bare ionisation energy of 6.87 eV for CuBS₂ and Co–B nearest across (its joined cell's furthest atom, of S, moved 0.86 Å; less sure, for the start of a reaction or of mixing)"], "bonding": "shortest distance across 2.17 Å (Co–S, the film's atom first); contacts within 1.17 times their covalent radii and 0.7 Å of both atoms' shortest: Co–S 13.8 per nm² at 2.17–2.46 Å, Co–B 2.3 per nm² at 2.32 Å, Co–Cu 16.1 per nm² at 2.36–2.90 Å", "structure": {"cell_A": [[4.974, 0.0, 0.0], [-2.487, 8.717, 0.0], [0.0, 0.0, 43.2]], "symbols": "S B S B S Cu S Cu S B S B S Cu S Cu S B S B S Cu S Cu S B S B S Cu S Cu S B S B S Cu S Cu S B S B S Cu S Cu S B S B S Cu S Cu Co Co Co Co Co Co Co Co Co Co Co Co Co Co Co Co Co Co Co Co Co Co Co Co Co Co Co Co Co Co Co Co Co Co Co Co Co Co Co Co Co Co Co Co Co Co Co Co", "substrate_atoms": 56, "positions_from_the_learned_potential_A": [[1.22, 3.01, 7.07], [0.41, 1.85, 8.08], [0.95, 0.05, 7.87], [2.72, 7.38, 8.9], [-1.26, 5.82, 8.78], [2.37, 3.89, 8.8], [4.02, 2.27, 9.31], [2.43, 0.67, 9.56], [1.14, 7.5, 9.79], [-0.01, 5.95, 10.26], [1.0, 4.37, 10.56], [-0.03, 2.75, 10.93], [1.23, 1.32, 11.36], [2.49, 8.13, 11.49], [-0.98, 6.48, 11.87], [2.47, 4.86, 12.19], [3.72, 3.0, 12.39], [2.49, 1.57, 12.83], [0.98, 8.64, 13.15], [-0.0, 6.99, 13.47], [1.24, 5.57, 13.93], [-0.0, 3.69, 14.11], [1.51, 2.05, 14.43], [0.0, 0.4, 14.76], [-1.24, 7.25, 14.94], [2.49, 5.82, 15.4], [3.47, 4.18, 15.72], [2.49, 2.53, 16.04], [3.73, 1.11, 16.5], [0.0, 7.95, 16.68], [1.51, 6.31, 17.01], [0.0, 4.66, 17.33], [1.24, 2.79, 17.51], [-0.0, 1.37, 17.97], [-1.51, 8.43, 18.29], [2.49, 6.79, 18.61], [-1.24, 5.37, 19.07], [2.49, 3.49, 19.26], [4.0, 1.86, 19.56], [2.54, 0.18, 19.83], [1.25, 7.03, 20.1], [-0.0, 5.62, 20.54], [0.99, 3.99, 20.91], [0.0, 2.33, 21.14], [1.26, 0.89, 21.52], [2.5, 7.72, 21.81], [-0.96, 6.07, 22.22], [2.39, 4.44, 22.65], [3.7, 2.58, 22.62], [2.49, 1.13, 22.98], [1.04, 8.29, 23.49], [0.05, 6.68, 23.77], [1.36, 5.46, 24.41], [0.11, 3.39, 24.16], [1.35, 1.36, 24.52], [-1.8, 7.49, 24.18], [1.23, 5.66, 36.13], [2.47, 4.94, 34.13], [2.47, 6.39, 32.13], [1.23, 5.66, 30.13], [2.47, 4.94, 28.13], [2.47, 6.39, 26.13], [2.47, 3.48, 36.13], [3.71, 2.76, 34.13], [3.71, 4.21, 32.13], [2.47, 3.48, 30.13], [3.71, 2.76, 28.13], [3.71, 4.21, 26.13], [-1.26, 5.66, 36.13], [-0.02, 4.94, 34.13], [-0.02, 6.39, 32.13], [-1.26, 5.66, 30.13], [-0.02, 4.94, 28.13], [-0.02, 6.39, 26.13], [-0.02, 3.48, 36.13], [1.23, 2.76, 34.13], [1.23, 4.21, 32.13], [-0.02, 3.48, 30.13], [1.23, 2.76, 28.13], [1.23, 4.21, 26.13], [1.23, 1.3, 36.13], [2.47, 0.58, 34.13], [2.47, 2.03, 32.13], [1.23, 1.3, 30.13], [2.47, 0.58, 28.13], [2.47, 2.03, 26.13], [3.71, 1.3, 36.13], [-0.02, 0.58, 34.13], [-0.02, 2.03, 32.13], [3.71, 1.3, 30.13], [-0.02, 0.58, 28.13], [-0.02, 2.03, 26.13], [2.47, 7.84, 36.13], [-1.26, 7.12, 34.13], [-1.26, 8.57, 32.13], [2.47, 7.84, 30.13], [-1.26, 7.12, 28.13], [-1.26, 8.57, 26.13], [-0.02, 7.84, 36.13], [1.23, 7.12, 34.13], [1.23, 8.57, 32.13], [-0.02, 7.84, 30.13], [1.23, 7.12, 28.13], [1.23, 8.57, 26.13]], "relaxed_positions_A": [[1.22, 3.01, 7.07], [0.41, 1.85, 8.08], [0.95, 0.05, 7.87], [2.72, 7.38, 8.9], [-1.26, 5.82, 8.78], [2.37, 3.89, 8.8], [4.02, 2.27, 9.31], [2.43, 0.67, 9.56], [1.14, 7.5, 9.79], [-0.01, 5.95, 10.26], [1.0, 4.37, 10.56], [-0.03, 2.75, 10.93], [1.23, 1.32, 11.36], [2.49, 8.13, 11.49], [-0.98, 6.48, 11.87], [2.47, 4.86, 12.19], [3.72, 3.0, 12.39], [2.49, 1.57, 12.83], [0.98, 8.64, 13.15], [0.0, 6.99, 13.47], [1.24, 5.57, 13.93], [0.0, 3.69, 14.11], [1.51, 2.05, 14.43], [0.0, 0.4, 14.76], [-1.24, 7.25, 14.94], [2.49, 5.82, 15.4], [3.47, 4.18, 15.72], [2.49, 2.53, 16.04], [3.73, 1.11, 16.5], [0.0, 7.95, 16.68], [1.51, 6.31, 17.01], [0.0, 4.66, 17.33], [1.24, 2.79, 17.51], [0.0, 1.37, 17.97], [-1.51, 8.43, 18.29], [2.49, 6.79, 18.61], [-1.24, 5.37, 19.07], [2.49, 3.49, 19.26], [4.0, 1.87, 19.55], [2.55, 0.18, 19.81], [1.25, 7.04, 20.09], [0.0, 5.61, 20.53], [1.0, 3.98, 20.87], [0.02, 2.33, 21.14], [1.28, 0.89, 21.51], [2.55, 7.73, 21.82], [-0.96, 6.07, 22.15], [2.45, 4.45, 22.56], [3.73, 2.59, 22.6], [2.52, 1.12, 22.97], [1.06, 8.26, 23.41], [0.02, 6.68, 23.72], [1.31, 5.38, 24.32], [0.05, 3.33, 24.26], [1.45, 1.45, 24.51], [-1.78, 7.52, 24.27], [1.21, 5.68, 36.21], [2.46, 4.95, 34.21], [2.46, 6.41, 32.21], [1.21, 5.68, 30.19], [2.46, 4.94, 28.21], [2.39, 6.31, 26.2], [2.46, 3.5, 36.21], [3.7, 2.77, 34.21], [3.7, 4.23, 32.21], [2.46, 3.5, 30.23], [3.73, 2.78, 28.25], [3.69, 4.17, 26.27], [-1.28, 5.68, 36.21], [-0.03, 4.95, 34.21], [-0.03, 6.41, 32.21], [-1.27, 5.68, 30.2], [-0.04, 4.97, 28.17], [-0.14, 6.41, 26.02], [-0.03, 3.5, 36.21], [1.21, 2.77, 34.21], [1.21, 4.23, 32.21], [-0.02, 3.5, 30.22], [1.23, 2.76, 28.22], [1.16, 4.22, 26.28], [1.21, 1.32, 36.21], [2.46, 0.59, 34.21], [2.46, 2.05, 32.21], [1.22, 1.31, 30.21], [2.48, 0.58, 28.2], [2.53, 2.07, 26.3], [3.7, 1.32, 36.21], [-0.03, 0.59, 34.21], [-0.03, 2.05, 32.21], [3.71, 1.31, 30.22], [-0.05, 0.56, 28.19], [-0.03, 2.05, 26.33], [2.46, 7.86, 36.21], [-1.28, 7.13, 34.21], [-1.28, 8.58, 32.21], [2.45, 7.84, 30.19], [-1.28, 7.11, 28.15], [-1.23, 8.65, 26.27], [-0.03, 7.86, 36.21], [1.21, 7.13, 34.21], [1.21, 8.58, 32.21], [-0.03, 7.84, 30.19], [1.18, 7.12, 28.1], [1.26, 8.56, 26.17]], "largest_force_eV_per_A": 0.042}, "notes_on_the_results": {"warnings": ["The joined cell has rearranged, moving an atom of Cu in CuBS₂ by 1.6 Å, and another search could end elsewhere."]}, "run_times": ["structure search with the learned potential PET-MAD and D3 (104 atoms): 216 s on 16 vCPUs (AMD EPYC).", "r²SCAN+rVV10 potentials and edges of a bulk crystal in our DFT code (8 atoms): 5 s on 16 vCPUs (AMD EPYC).", "HSE06 band edges of a bulk crystal in our DFT code (8 atoms): 9 s on 16 vCPUs (AMD EPYC).", "r²SCAN+rVV10 relaxation of a slab in our DFT code, 5 runs (48 to 104 atoms): 47 to 1,253 s each on 16 vCPUs (AMD EPYC).", "r²SCAN+rVV10 single point of a slab in our DFT code, 2 runs (104 atoms): 386 to 503 s each on 60 vCPUs (AMD EPYC, Intel Xeon).", "r²SCAN+rVV10 single point of a slab in our DFT code, 3 runs (48 to 56 atoms): 41 to 230 s each on 16 vCPUs (AMD EPYC)."]}